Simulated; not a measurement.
{"property": "nucleation of a metal on a surface: a small cluster, flat against heaped", "metal": "W", "atoms": 2, "substrate": "monolayer MoTe₂", "series": ["W clusters on monolayer MoTe₂, by the number of atoms", "Clusters of 2 atoms on monolayer MoTe₂, by the metal", "Clusters of 2 W atoms, by the substrate"], "slab": "It's one free-standing layer. Its cell has 48 atoms.", "method": "Plane-wave PAW DFT, with a dipole correction, a 2×2 k-mesh and 0.03 eV of Gaussian smearing, from which the energies are extrapolated to none. r²SCAN+rVV10 (cutoff 450 eV) chose the structures. PBEsol (420 eV) and rev-vdW-DF2 (420 eV) relaxed those again wherever they give a value, with no wider search. Each of these has its own lattice constant. HSE06+D3(BJ) (420 eV) gives single points on r²SCAN+rVV10's structures. In the DFT code each final energy had a search for lower electronic states with collinear spins, which doesn't try every magnetic order. There is no spin–orbit, zero-point or thermal term, and no vibrations were calculated. The free atom is in each method's lowest state, which needn't be the real atom's.", "search": "The learned potentials PET-MAD-S v1.6.0 and PET-OMat-S v1.0.0 (with D3) and a third one relaxed 406 random, grown and altered starts, some of them as deep as the lone adatom, and any that split or came within 4.3 Å of its periodic image was dropped. r²SCAN+rVV10 at 450 eV on a 1×1 k-mesh shifted off Γ began to relax 18 of their low structures, and went on with 10, of which 5 had the full settings. A potential also chose some of the relaxations' steps, but every structure here ends on DFT's own forces (at most 0.06 eV/Å, or 0.08 in the other relaxed methods).", "definitions": "A cluster is heaped if an atom sits on top of others, or stands over 1.2 Å above one and clearly further from the slab, so an upright one counts. Any other is called flat, and can be tilted, puckered or even three-dimensional. Either may be a saddle. One under which a bond of the slab has parted counts apart, as reacted. Reactions, alloying and defects weren't searched for. But for their difference, the energies are of the lower of flat and heaped, and a positive binding is a gain.", "known_errors": "This method missed our own marks against measurements. In r²SCAN+rVV10, dimers' binding on metals had a median error of 47% (0.09 eV; always guessing the measured median gives 34%), too strong in 6 of 14, with the right sign in 10 of 11 changes over 0.1 eV. Lone atoms' binding, nearly all on metals, had a median error of 26% (0.53 eV; always guessing the measured median gives 15%), too strong in 21 of 26, with the right sign in 48 of 62 changes over 0.1 eV. Whether the flat cluster of six is the lower gave the observed wetting in 50 of 59 pairs, and wrongly said 'wets' in 9 and 'does not wet' in 0, while guessing that metals alone are wetted gets 50. No nitride, silica or passivated face was among these. A search of twice the effort from another seed, on 25 random pairs of this sort, ended over 0.1 eV lower for 8 of 129 structures and as much higher for 1 (by at most 1.2 eV, or 11% of that one's binding against free atoms). It found 6 forms that the first hadn't, and missed 3. With a denser mesh (and a metal one layer thicker) or a wider sheet, the binding per atom of 12 clusters of four against free atoms moved by at most 0.09 eV (2%). Heaped less flat moved by at most 0.11 eV (10% of its mean size), but for one case whose new search missed the lowest heap, by 2.0 eV.", "doubts": ["Some of these results are doubtful; see the notes after them."], "energies_eV": {"heaped less flat, for the whole cluster (positive if flat is lower)": {"r²SCAN+rVV10": 0.12, "PBEsol": 0.21, "rev-vdW-DF2": 0.2, "HSE06+D3(BJ)": 0.15}, "binding per atom, against lone adatoms": {"r²SCAN+rVV10": -2.09, "PBEsol": -1.77, "rev-vdW-DF2": -1.74, "HSE06+D3(BJ)": -2.61}, "binding of the last atom, against a lone adatom": {"r²SCAN+rVV10": -4.18, "PBEsol": -3.54, "rev-vdW-DF2": -3.48, "HSE06+D3(BJ)": -5.21}, "energy per atom over the bulk metal": {"r²SCAN+rVV10": 5.46, "PBEsol": 5.38, "rev-vdW-DF2": 5.13}, "binding per atom, against free atoms": {"r²SCAN+rVV10": 2.9, "PBEsol": 3.76, "rev-vdW-DF2": 3.6, "HSE06+D3(BJ)": 3.01}}, "agreement_on_the_sign": {"heaped less flat, for the whole cluster (positive if flat is lower)": "all 4 methods agree", "binding per atom, against lone adatoms": "all 4 methods agree"}, "reacted_over_the_lowest_intact_in_r²SCAN+rVV10_eV": -7.16, "structures_in_r²SCAN+rVV10": {"surface_cell_ang": [[14.16, 0.0], [7.08, 12.26]], "flat": {"shape": "a line", "raised_atoms": 0, "distances_between_neighbours_ang": [2.14], "each_atom's_nearest_in_the_slab_ang": ["Te 2.78", "Te 2.86, Te 2.87"], "heights_over_the_clean_slab's_highest_atom_but_H_ang": [2.65, 2.25], "largest_move_of_a_slab_atom_but_H_ang": 0.05, "bader_charge_e": 0.32, "atoms'_Hirshfeld_moments_muB": [2.1, -1.9], "moment_of_the_cell_muB": 0.0, "highest_filled_and_lowest_empty_level_on_the_mesh_from_the_vacuum_eV": [-4.36, -3.79], "binding_within_the_cluster_lifted_off_and_frozen_eV": 3.78, "binding_of_that_frozen_cluster_to_the_slab_eV": 2.01, "distance_to_its_periodic_image_ang": 12.4, "atoms_from_its_middle_ang": ["W -0.01 1.05 0.20", "W 0.01 -1.05 -0.20"], "nearest_slab_atoms_ang": ["Te 0.01 1.80 -2.47", "Te -1.75 -1.30 -2.45", "Te 1.77 -1.30 -2.45"]}, "heaped": {"shape": "a line", "raised_atoms": 1, "distances_between_neighbours_ang": [2.19], "each_atom's_nearest_in_the_slab_ang": ["Te 4.40", "Te 2.73, Te 2.73, Te 2.73"], "heights_over_the_clean_slab's_highest_atom_but_H_ang": [3.91, 1.72], "largest_move_of_a_slab_atom_but_H_ang": 0.12, "bader_charge_e": 0.26, "atoms'_Hirshfeld_moments_muB": [2.6, -1.6], "moment_of_the_cell_muB": 0.0, "highest_filled_and_lowest_empty_level_on_the_mesh_from_the_vacuum_eV": [-4.52, -3.75], "binding_within_the_cluster_lifted_off_and_frozen_eV": 3.72, "binding_of_that_frozen_cluster_to_the_slab_eV": 1.96, "distance_to_its_periodic_image_ang": 14.2, "atoms_from_its_middle_ang": ["W -0.02 0.01 1.10", "W 0.02 -0.01 -1.10"], "nearest_slab_atoms_ang": ["Te -1.84 1.07 -2.77", "Te 0.02 -2.16 -2.77", "Te 1.88 1.07 -2.78"]}, "reacted": {"shape": "a line", "distances_between_neighbours_ang": [2.84], "each_atom's_nearest_in_the_slab_ang": ["Mo 2.62, Mo 2.63, Te 2.75, Te 2.75, Te 2.75, Te 2.75", "Mo 2.63, Mo 2.63, Te 2.75, Te 2.75, Te 2.75, Te 2.75"], "heights_over_the_clean_slab's_highest_atom_but_H_ang": [-1.79, -1.79], "slab_bonds_parted": {"Mo–Te": 2}, "largest_move_of_a_slab_atom_but_H_ang": 1.59, "bader_charge_e": 1.14, "atoms'_Hirshfeld_moments_muB": [0.0, 0.1], "moment_of_the_cell_muB": 2.0, "highest_filled_and_lowest_empty_level_on_the_mesh_from_the_vacuum_eV": [-4.25, -4.12], "distance_to_its_periodic_image_ang": 11.3, "atoms_from_its_middle_ang": ["W 0.71 1.23 0.00", "W -0.71 -1.23 0.00"], "nearest_slab_atoms_ang": ["Mo -1.40 2.79 0.00", "Mo -3.12 -0.18 0.00", "Mo 2.82 2.79 0.00", "Mo -1.00 -3.85 0.00", "Te 0.70 -2.65 1.88", "Te 2.65 0.72 1.87", "Te 0.70 -2.65 -1.88", "Te 2.65 0.72 -1.87", "Te -1.24 0.72 1.87", "Te -1.24 0.72 -1.87", "Mo 2.11 -1.22 0.00", "Te -2.75 -2.42 1.70", "Te -2.75 -2.42 -1.70", "Te 0.71 3.59 1.70", "Te 0.71 3.59 -1.70"]}}, "states_in_HSE06+D3(BJ)": {"flat": {"moment_of_the_cell_muB": 0.0, "highest_filled_and_lowest_empty_level_on_the_mesh_from_the_vacuum_eV": [-4.44, -3.6]}, "heaped": {"moment_of_the_cell_muB": 0.0, "highest_filled_and_lowest_empty_level_on_the_mesh_from_the_vacuum_eV": [-4.6, -3.61]}, "clean slab": {"band_edges_from_the_vacuum_on_a_3x3_mesh_through_Gamma_eV": [-5.21, -3.7]}, "D3's_part_of_heaped_less_flat_which_can_jump_with_coordination_eV": 0.12}, "lone_adatom": {"binding_against_the_free_atom_eV": {"r²SCAN+rVV10": 4.99, "PBEsol": 5.53, "rev-vdW-DF2": 5.34, "HSE06+D3(BJ)": 5.61}, "in_r²SCAN+rVV10": {"each_atom's_nearest_in_the_slab_ang": ["Mo 2.50, Mo 2.54, Mo 2.54, Te 2.72, Te 2.72, Te 2.72"], "heights_over_the_clean_slab's_highest_atom_but_H_ang": [-1.79], "largest_move_of_a_slab_atom_but_H_ang": 0.54, "bader_charge_e": 0.54, "atoms'_Hirshfeld_moments_muB": [0.2], "moment_of_the_cell_muB": 2.0, "highest_filled_and_lowest_empty_level_on_the_mesh_from_the_vacuum_eV": [-4.12, -3.98]}}, "free_atom's_unpaired_electrons": {"r²SCAN+rVV10": 6.0, "PBEsol": 6.0, "rev-vdW-DF2": 6.0, "HSE06+D3(BJ)": 6.0}, "bulk_metal_cohesive_energy_eV": {"r²SCAN+rVV10": 8.35, "PBEsol": 9.14, "rev-vdW-DF2": 8.73}, "clean_slab_in_r²SCAN+rVV10": {"band_edges_from_the_vacuum_on_a_3x3_mesh_through_Gamma_eV": [-5.07, -3.9]}, "notes_on_the_results": {"doubts": ["The lone adatom lies 1.8 Å below the slab's highest atom but H, and so in the surface or a hollow of it.", "In r²SCAN+rVV10 the lone adatom has sunk into the surface, while 2 of the 2 atoms of the cluster that the energies use lie over 1.5 Å higher. So its bindings against lone adatoms include the cost of bringing those up, and don't say how atoms bind when they meet on top of the surface.", "With 1 and 2 W a reacted structure lies lower in r²SCAN+rVV10, so the intact ones that the energies use are only metastable."]}, "run_times": ["relaxations with a learned potential, and not DFT, 6 runs (49 to 50 atoms): 1 to 8 s each on one shared H100.", "search for a cluster's structures on the learned potential PET-MAD-S v1.6.0, 2 runs (49 to 50 atoms): 110 to 127 s each on 8 vCPUs (AMD EPYC, Intel Xeon).", "search for a cluster's structures on the learned potential PET-OMat-S v1.0.0, 2 runs (49 to 50 atoms): 67 to 189 s each on 8 vCPUs (Intel Xeon).", "r²SCAN+rVV10 points of a first look at a cluster, in the DFT code, 7 runs (49 to 50 atoms): 265 to 1,112 s each on 8 vCPUs (AMD EPYC, AMD EPYC 9755, Intel Xeon).", "r²SCAN+rVV10 points of a first look at a cluster (first steps chosen on PET-MAD-S v1.6.0, corrected to them), in the DFT code, 9 runs (49 to 50 atoms): 264 to 920 s each on 8 vCPUs (AMD EPYC, AMD EPYC 9755, Intel Xeon).", "r²SCAN+rVV10 points of a first look at a cluster (first steps chosen on PET-OMat-S v1.0.0, corrected to them), in the DFT code, 8 runs (49 to 50 atoms): 273 to 821 s each on 8 vCPUs (AMD EPYC, AMD EPYC 9755, Intel Xeon).", "r²SCAN+rVV10 points that relax a cluster (first steps chosen on PET-MAD-S v1.6.0, corrected to them), in the DFT code, 7 runs (49 to 50 atoms): 58 to 907 s each on 8 vCPUs (AMD EPYC 9755, Intel Xeon).", "r²SCAN+rVV10 points that relax a cluster, in the DFT code, 2 runs (50 atoms): 258 to 439 s each on 8 vCPUs (AMD EPYC, Intel Xeon).", "r²SCAN+rVV10 points that relax a cluster (first steps chosen on PET-OMat-S v1.0.0, corrected to them), in the DFT code, 2 runs (50 atoms): 366 to 1,455 s each on 8 vCPUs (AMD EPYC, AMD EPYC 9755).", "r²SCAN+rVV10 points that relax a cluster, with the search for lower states (first steps chosen on PET-MAD-S v1.6.0, corrected to them), in the DFT code, 6 runs (49 to 50 atoms): 300 to 1,295 s each on 16 vCPUs (AMD EPYC, Intel Xeon, Intel Xeon 6975P-C).", "r²SCAN+rVV10 points that relax a cluster, with the search for lower states (first steps chosen on PET-OMat-S v1.0.0, corrected to them), in the DFT code (50 atoms): 678 s on 16 vCPUs (Intel Xeon).", "search for a cluster's structures at the lone adatom's depth, on the learned potential PET-MAD-S v1.6.0, 2 runs (50 atoms): 32 to 49 s each on 16 vCPUs (AMD EPYC, Intel Xeon).", "search for a cluster's structures at the lone adatom's depth, on the learned potential PET-OMat-S v1.0.0, 2 runs (50 atoms): 42 to 50 s each on 16 vCPUs (AMD EPYC, Intel Xeon).", "r²SCAN+rVV10 points of a first look at a cluster (first steps chosen on PET-MAD-S v1.6.0, corrected to them), in the DFT code (50 atoms): 26 s on one H100.", "r²SCAN+rVV10 points that relax a cluster (first steps chosen on PET-MAD-S v1.6.0, corrected to them), in the DFT code (50 atoms): 16 s on one H100.", "PBEsol points that relax a cluster, with the search for lower states (first steps chosen on PET-MAD-S v1.6.0, corrected to them), in the DFT code, 3 runs (49 to 50 atoms): 253 to 299 s each on 16 vCPUs (AMD EPYC, Intel Xeon 6975P-C).", "rev-vdW-DF2 points that relax a cluster, with the search for lower states (first steps chosen on PET-MAD-S v1.6.0, corrected to them), in the DFT code, 3 runs (49 to 50 atoms): 363 to 674 s each on 16 vCPUs (AMD EPYC 9755, Intel Xeon).", "HSE06+D3(BJ) single point of a cluster on its slab, with the search for lower states, in the DFT code, 3 runs (49 to 50 atoms): 2,430 to 3,522 s each on 32 vCPUs (AMD EPYC 9755, Intel Xeon).", "r²SCAN+rVV10 single points of a cluster lifted off its slab, with the search for lower states, in the DFT code, 2 runs (2 atoms): 148 to 164 s each on 8 vCPUs (AMD EPYC 9755).", "r²SCAN+rVV10 scan of a sheet's lattice constant in the DFT code (3 atoms): 17 s on 8 vCPUs (AMD EPYC).", "r²SCAN+rVV10 relaxation of a clean slab (48 atoms): 267 s on 16 vCPUs (AMD EPYC).", "test of whether clusters break a slab's bonds, on the learned potential PET-MAD-S v1.6.0 (52 atoms): 68 s on 4 vCPUs (Intel Xeon).", "test of whether clusters break a slab's bonds, on the learned potential PET-OMat-S v1.0.0 (52 atoms): 61 s on 4 vCPUs (Intel Xeon).", "drawing of a cluster's random starts, 14 runs (49 to 54 atoms): 1 to 2 s each on 4 vCPUs (AMD EPYC, Intel Xeon).", "PBEsol scan of a sheet's lattice constant in the DFT code (3 atoms): 17 s on 8 vCPUs (AMD EPYC).", "PBEsol relaxation of a clean slab, 2 runs (48 atoms): 13 to 83 s each on 16 vCPUs (AMD EPYC).", "rev-vdW-DF2 scan of a sheet's lattice constant in the DFT code (3 atoms): 22 s on 8 vCPUs (AMD EPYC).", "rev-vdW-DF2 relaxation of a clean slab, 2 runs (48 atoms): 18 to 296 s each on 16 vCPUs (AMD EPYC, Intel Xeon).", "r²SCAN+rVV10 single point of a clean slab, with the search for lower states, in the DFT code (48 atoms): 233 s on 16 vCPUs (AMD EPYC).", "r²SCAN+rVV10 states of a free atom in the DFT code (1 atoms): 31 s on 8 vCPUs (AMD EPYC).", "r²SCAN+rVV10 relaxation of a bulk metal in the DFT code (1 atoms): 9 s on 8 vCPUs (AMD EPYC).", "r²SCAN+rVV10 single point of a clean slab, for its band edges, in the DFT code (48 atoms): 7 s on one H200.", "PBEsol single point of a clean slab, with the search for lower states, in the DFT code (48 atoms): 52 s on 16 vCPUs (AMD EPYC).", "PBEsol states of a free atom in the DFT code (1 atoms): 13 s on 8 vCPUs (AMD EPYC).", "PBEsol relaxation of a bulk metal in the DFT code (1 atoms): 8 s on 8 vCPUs (AMD EPYC).", "rev-vdW-DF2 single point of a clean slab, with the search for lower states, in the DFT code (48 atoms): 66 s on 16 vCPUs (AMD EPYC).", "rev-vdW-DF2 states of a free atom in the DFT code (1 atoms): 30 s on 8 vCPUs (AMD EPYC).", "rev-vdW-DF2 relaxation of a bulk metal in the DFT code (1 atoms): 12 s on 8 vCPUs (AMD EPYC).", "HSE06+D3(BJ) single point of a clean slab, with the search for lower states, in the DFT code (48 atoms): 43 s on one H200.", "HSE06+D3(BJ) states of a free atom in the DFT code (1 atoms): 27 s on 8 vCPUs (AMD EPYC).", "HSE06+D3(BJ) single point of a clean slab, for its band edges, in the DFT code (48 atoms): 14 s on one H200."]}